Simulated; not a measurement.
{"material": "Fm-3m Rb₂S(110) on P2₁/m ZrSe₃(001)", "family": "junctions of semiconductors and insulators", "design": {"substrate": "ZrSe3", "film": "Rb2S", "fit": 1}, "method": "One abrupt interface between two stoichiometric slabs in vacuum, at 0 K, with the film strained to the substrate. Indices are on the axes of each space group's standard setting. Each crystal was relaxed beforehand in r²SCAN+rVV10 in VASP. The learned potential PET-MAD ranked its faces and endings, and with D3 chose the arrangement, and but for magnetic metals and some other magnets set the film's thinning and inner displacements and each slab's far face, which DFT holds as they are. r²SCAN+rVV10 in our DFT code (PAW, 480 eV, dipole correction) relaxed up to 6 Å on each side of the interface, and the same atoms of each slab alone, for up to three pairs of endings. The values are those of the pair with the highest work of separation less the cost of its two cuts, which is the potential's less what the bare slabs gain in DFT. Band edges are those of the unstrained bulk crystals in HSE06, plus any spin–orbit shift from r²SCAN in VASP, lined up by the atoms' potentials in each slab's middle, and followed to the interface along any field there.", "check_against_measurements": {"summary": "The valence offsets were compared with published measurements on 103 pairs, whatever face was measured, and the conduction offsets on 40, many of them derived from measured gaps. They were 0.91 and 0.93 eV off (root mean square). Half of the valence offsets were within 0.38 eV, but 19 missed by over 1 eV, and the worst by 3.9 eV. Sorted afterwards, those with a face that is said to be made neutral by a partly filled plane, or with a warning of a field, did no better than predicting no change, and those with a gap of over 6 eV were about 1.2 eV off. The work and the dipole are unchecked. About a fifth of the library was added after this comparison: most of its magnets, ordered alloys and semimetals, every crystal of over 24 atoms, and those with Pr, Nd or a noble gas.", "properties": {"valence offset": {"bar": "missed, with a mean error in a change of 0.92 eV, against a bar of 0.35 and 1.76 for predicting no change", "least_change_taken_as_resolved": "0.95 eV"}, "conduction offset": {"bar": "missed, with a mean error in a change of 0.70 eV, against a bar of 0.35 and 1.42 for predicting no change", "least_change_taken_as_resolved": "0.95 eV"}}}, "known_limit": "Our DFT code often warns that a k-mesh, which is shifted off Γ, lacks the crystal's symmetry. For 107 bulk crystals with that warning, the HSE06 gaps were within 0.1 eV of VASP's. Its effect on the slabs is untested.", "warnings": ["Nothing tests how far the two crystals would react in time, or whether this interface could be grown. Other faces, endings or oxygen contents can give very different values."], "caution": "Some of these results are doubtful; see the notes after them.", "substrate": {"formula": "ZrSe3", "space_group": "P2_1/m", "lattice_lengths_A": [5.418, 3.761, 9.544], "face": "(001)", "cells_in_the_ending": 1, "outer_planes_before_relaxing": "Se₂, Zr at 1.7 Å, Se at 2.6 Å", "on_the_relaxed_bare_face": "each element's outermost atom lies at a depth of 0.0 Å for Se and 1.6 Å for Zr", "hse06_gap_eV": 0.95, "r2scan_rvv10_gap_without_spin_orbit_coupling_eV": 0.56, "spin_orbit_coupling_included": true, "bare_ionisation_energy_eV": 5.71, "bare_electron_affinity_eV": 4.77}, "film": {"formula": "Rb2S", "space_group": "Fm-3m", "lattice_lengths_A": [7.717, 7.717, 7.717], "face": "(110)", "cells_in_the_ending": 1, "outer_planes_before_relaxing": "Rb₂S, Rb₂S at 2.7 Å", "on_the_relaxed_bare_face": "each element's outermost atom lies at a depth of 0.0 Å for Rb and 0.2 Å for S", "note": "The lattice lengths are the unstrained crystal's, and the bare levels the strained film's.", "hse06_gap_eV": 2.96, "r2scan_rvv10_gap_without_spin_orbit_coupling_eV": 2.27, "spin_orbit_coupling_included": true, "bare_ionisation_energy_eV": 4.07, "bare_electron_affinity_eV": 1.11}, "fit": "1 cell of Rb₂S(110) on 2 of ZrSe₃(001), with [1-10] along [100], in 40.8 Å² and 69 atoms; the film is strained by −0.7% and −2.5% in the plane and +1.5% along its normal", "values": {"valence_offset_eV": 0.44, "conduction_offset_eV": 2.45, "work_of_separation_J_per_m2": 0.37, "shortest_distance_across_A": 3.48, "interface_dipole_eV": -1.2, "alignment": "staggered (type II), with the lower conduction edge in ZrSe₃ and the higher valence edge in Rb₂S"}, "standard_errors": {"valence_offset_eV": 0.2, "conduction_offset_eV": 0.2, "interface_dipole_eV": 0.2}, "definitions": {"valence_offset_eV": "The film's valence edge less the substrate's.", "conduction_offset_eV": "The film's conduction edge less the substrate's.", "work_of_separation_J_per_m2": "The energy to part the interface into two relaxed slabs, with the film still strained.", "shortest_distance_across_A": "The shortest distance between an atom of the substrate and one of the film.", "interface_dipole_eV": "How far joining raises the film's levels against the substrate's, from where a common vacuum level puts them.", "standard_errors": "Rough allowances for tied endings, a field in a slab, charge in r²SCAN's bands or a semimetal's gap on the k-mesh. They aren't statistical, and leave out the method's own error."}, "search": ["the learned potential PET-MAD, with D3's dispersion, relaxed 32 placings, and has a work of separation of 0.49 J/m² for this one", "ZrSe₃ ends, before relaxing and in one cell of its face, in Se₂, Zr at 1.7 Å, Se at 2.6 Å", "Rb₂S ends, before relaxing and in one cell of its face, in Rb₂S, Rb₂S at 2.7 Å"], "other_endings": [], "bonding": "shortest distance across 3.48 Å (S–Se, the film's atom first); contacts within 1.17 times their covalent radii and 0.7 Å of both atoms' shortest: Rb–Se 19.6 per nm² at 3.76–3.81 Å", "structure": {"cell_A": [[0.0, 5.418, 0.0], [-7.522, 0.0, 0.0], [0.0, 0.0, 60.48]], "symbols": "Se Se Zr Se Se Zr Se Se Se Se Zr Se Se Zr Se Se Se Se Zr Se Se Zr Se Se Se Se Zr Se Se Zr Se Se Se Se Zr Se Se Zr Se Se Se Se Zr Se Se Zr Se Se Rb Rb S Rb Rb S Rb Rb S Rb Rb S Rb Rb S Rb Rb S Rb Rb S", "substrate_atoms": 48, "positions_from_the_learned_potential_A": [[-2.82, 5.23, 7.75], [-2.83, 2.16, 7.78], [-0.94, 0.98, 9.4], [-0.94, 3.69, 10.38], [-2.82, 0.98, 11.38], [-2.82, 3.69, 12.37], [-0.94, 2.49, 13.97], [-0.94, 4.84, 14.03], [-2.82, 1.06, 17.21], [-2.82, 3.41, 17.26], [-0.94, 2.21, 18.87], [-0.94, 4.92, 19.84], [-2.82, 2.21, 20.86], [-2.82, 4.92, 21.83], [-0.94, 3.72, 23.43], [-0.94, 0.66, 23.49], [-2.82, 2.29, 26.67], [-2.82, 4.64, 26.73], [-0.94, 3.45, 28.33], [-0.94, 0.74, 29.33], [-2.82, 3.45, 30.32], [-2.83, 0.74, 31.29], [-0.94, 4.97, 32.96], [-0.94, 1.92, 32.97], [-6.58, 5.23, 7.75], [-6.59, 2.16, 7.78], [-4.7, 0.98, 9.4], [-4.7, 3.69, 10.38], [-6.58, 0.98, 11.38], [-6.58, 3.69, 12.37], [-4.7, 2.49, 13.97], [-4.7, 4.84, 14.03], [-6.58, 1.06, 17.21], [-6.58, 3.41, 17.26], [-4.7, 2.21, 18.87], [-4.7, 4.92, 19.84], [-6.58, 2.21, 20.86], [-6.58, 4.92, 21.83], [-4.7, 3.72, 23.43], [-4.7, 0.66, 23.49], [-6.58, 2.29, 26.67], [-6.58, 4.64, 26.73], [-4.7, 3.45, 28.33], [-4.7, 0.74, 29.31], [-6.58, 3.44, 30.32], [-6.57, 0.74, 31.29], [-4.7, 4.98, 32.91], [-4.7, 1.92, 32.91], [-2.87, 3.39, 52.72], [-6.49, 3.4, 52.73], [-4.68, 0.69, 52.5], [-6.56, 0.68, 49.85], [-2.79, 0.68, 49.86], [-0.92, 3.39, 50.0], [-2.78, 3.39, 47.13], [-6.57, 3.39, 47.13], [-4.67, 0.68, 47.13], [-6.54, 0.68, 44.36], [-2.81, 0.68, 44.36], [-0.91, 3.39, 44.36], [-2.78, 3.39, 41.59], [-6.57, 3.39, 41.59], [-4.67, 0.68, 41.6], [-6.6, 0.68, 38.86], [-2.77, 0.68, 38.85], [-0.92, 3.39, 38.81], [-2.86, 3.4, 35.84], [-6.54, 3.4, 35.85], [-4.69, 0.68, 36.34]], "relaxed_positions_A": [[-2.82, 5.23, 7.75], [-2.83, 2.16, 7.78], [-0.94, 0.98, 9.4], [-0.94, 3.69, 10.38], [-2.82, 0.98, 11.38], [-2.82, 3.69, 12.37], [-0.94, 2.49, 13.97], [-0.94, 4.84, 14.03], [-2.82, 1.06, 17.21], [-2.82, 3.41, 17.26], [-0.94, 2.21, 18.87], [-0.94, 4.92, 19.84], [-2.82, 2.21, 20.86], [-2.82, 4.92, 21.83], [-0.94, 3.72, 23.43], [-0.94, 0.66, 23.49], [-2.82, 2.29, 26.67], [-2.82, 4.64, 26.73], [-0.94, 3.45, 28.33], [-0.94, 0.74, 29.32], [-2.82, 3.44, 30.33], [-2.85, 0.74, 31.29], [-0.94, 4.97, 32.95], [-0.94, 1.92, 32.95], [-6.58, 5.23, 7.75], [-6.59, 2.16, 7.78], [-4.7, 0.98, 9.4], [-4.7, 3.69, 10.38], [-6.58, 0.98, 11.38], [-6.58, 3.69, 12.37], [-4.7, 2.49, 13.97], [-4.7, 4.84, 14.03], [-6.58, 1.06, 17.21], [-6.58, 3.41, 17.26], [-4.7, 2.21, 18.87], [-4.7, 4.92, 19.84], [-6.58, 2.21, 20.86], [-6.58, 4.92, 21.83], [-4.7, 3.72, 23.43], [-4.7, 0.66, 23.49], [-6.58, 2.29, 26.67], [-6.58, 4.64, 26.73], [-4.7, 3.45, 28.33], [-4.7, 0.74, 29.29], [-6.58, 3.44, 30.33], [-6.55, 0.74, 31.29], [-4.7, 4.97, 32.93], [-4.7, 1.91, 32.93], [-2.88, 3.4, 52.63], [-6.51, 3.41, 52.64], [-4.7, 0.69, 52.42], [-6.57, 0.69, 49.77], [-2.81, 0.69, 49.77], [-0.93, 3.4, 49.91], [-2.79, 3.4, 47.05], [-6.58, 3.4, 47.05], [-4.69, 0.69, 47.05], [-6.55, 0.69, 44.28], [-2.82, 0.69, 44.28], [-0.92, 3.4, 44.28], [-2.79, 3.4, 41.51], [-6.58, 3.4, 41.51], [-4.69, 0.69, 41.51], [-6.59, 0.69, 38.8], [-2.79, 0.69, 38.79], [-0.93, 3.4, 38.67], [-2.85, 3.41, 35.85], [-6.55, 3.41, 35.85], [-4.69, 0.7, 36.22]], "largest_force_eV_per_A": 0.035}, "notes_on_the_results": {"warnings": ["The slab of Rb₂S carries a field, by which its levels are put 0.13 eV higher at the interface than in its middle. The values are less sure for that.", "In r²SCAN's narrower gaps the two crystals' bands overlap, so charge that passes between them may make the offsets too small."]}, "run_times": ["structure search with the learned potential PET-MAD and D3 (69 atoms): 104 s on 16 vCPUs (Intel Xeon).", "r²SCAN+rVV10 potentials and edges of a bulk crystal in our DFT code, 2 runs (3 to 8 atoms): 4 to 10 s each on 16 vCPUs (AMD EPYC).", "HSE06 band edges of a bulk crystal in our DFT code, 2 runs (3 to 8 atoms): 5 to 9 s each on 16 vCPUs (AMD EPYC).", "r²SCAN+rVV10 relaxation of a slab in our DFT code, 3 runs (21 to 69 atoms): 28 to 571 s each on 16 vCPUs (Intel Xeon).", "r²SCAN+rVV10 single point of a slab in our DFT code, 3 runs (21 to 69 atoms): 24 to 209 s each on 16 vCPUs (Intel Xeon)."]}